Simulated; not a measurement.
{"formula": "La2MoO6", "space_group": "C2/c", "property": "orbital make-up of the electronic states", "method": {"name": "r²SCAN, with Löwdin's projections of the states", "program": "our DFT code", "known_error": "In our tests on 61 crystals, our DFT code and VASP agreed within 0.05 eV on a centre and 1 point on a share nine times in ten, but another choice of orbitals often changes a share by 10 to 60% of itself, and typically moves a centre by 0.1 eV, or by 0.3 for an early metal's d and 0.7 for a metal's p."}, "notes": ["Our DFT code projects the states on free atoms' orbitals, made orthogonal by Löwdin's method, and our own script averages over energy, so counts and shares are approximate.", "A shell's centre is the mean energy of the middle 80% of its filled states, over all its element's atoms, and its marks are the means around their 10% and 90% points. Its count includes its share of the bonds, so a formally empty shell has one too.", "What a shell has below the lowest energy that is counted, as in the 2s bands of N, O and F, is left out, so its count can be short.", "Energies are from the valence-band top, and states are counted down to −12 eV. A shell may have gaps between its marks, so its centre is a mean and needn't be a level. Weight in a distant band can pull a mark far out, and the centre too.", "The shares of the highest filled and the lowest empty state are means over any states that are degenerate with them. Those within 0.3 eV can differ, since a flatter band nearby can outweigh that state.", "The rest of the states lies in shells that aren't named, such as most elements' outer s, or in no orbital, as between the atoms. Most metals' empty p shells aren't projected on, so their neighbours' counts and shares take in part of that weight.", "The d shell of La is wide enough to take in part of the neighbours' states, so its weight in the filled states can be too high.", "The f shell of La is empty in the free atom, so its count is mixed in from other states, and its weight in the filled states depends much on the projection.", "The remaining notes are on the crystal's structure and ground state.", "The gap in r²SCAN is typically 20 to 30% too narrow, by our tests."], "structure": {"cell": {"a": 17.03, "b": 11.637, "c": 5.641, "beta": 107.99}, "sites": [["La", "4e", 0, 0.1132, 0.25], ["La", "4e", 0, 0.6324, 0.25], ["La", "8f", 0.1722, 0.1166, 0.8853], ["Mo", "8f", 0.1533, 0.3561, 0.4414], ["O", "8f", 0.0753, 0.2402, 0.5894], ["O", "8f", 0.0823, 0.4619, 0.4818], ["O", "8f", 0.0932, 0.0144, 0.0785], ["O", "8f", 0.1075, 0.2784, 0.1528], ["O", "8f", 0.2262, 0.2987, 0.7243], ["O", "8f", 0.2284, 0.4432, 0.3626]], "relaxed_in": "r²SCAN", "starting_structure": "a guess, made by putting other elements into another crystal's structure, and relaxing or resizing it with learned potentials"}, "values": {"filled_shells": {"La 5d": {"electrons_per_atom": 1.1, "centre_eV": -2.41, "lower_mark_eV": -4.7, "upper_mark_eV": -0.9}, "La 4f": {"electrons_per_atom": 0.2, "centre_eV": -1.35, "lower_mark_eV": -3.4, "upper_mark_eV": -0.5}, "Mo 4d": {"electrons_per_atom": 3.3, "centre_eV": -4.61, "lower_mark_eV": -5.1, "upper_mark_eV": -3.7}, "O 2p": {"electrons_per_atom": 4.7, "centre_eV": -2.3, "lower_mark_eV": -4.7, "upper_mark_eV": -0.7}}, "shares_within_0.3_eV_of_the_valence_band_top_percent": {"O 2p": 89, "La 4f": 4, "La 5d": 3, "the rest": 4}, "shares_within_0.3_eV_of_the_conduction_band_bottom_percent": {"Mo 4d": 57, "O 2p": 30, "La 5d": 6, "La 4f": 2, "the rest": 4}, "shares_of_the_highest_filled_state_percent": {"O 2p": 90, "La 4f": 4, "La 5d": 2, "the rest": 3}, "shares_of_the_lowest_empty_state_percent": {"Mo 4d": 58, "O 2p": 28, "La 5d": 9, "La 4f": 2, "the rest": 3}}, "ground_state": {"method": "r²SCAN", "program": "our DFT code", "energy_above_hull_meV_per_atom": 0, "magnetic_order": "none"}, "run_times": {"this_property": ["Our DFT code, r²SCAN single point with density of states (36 atoms, 45 k-points, 396-point k-mesh for the density of states): 1.9 min on 16 vCPUs (AMD EPYC)."]}}